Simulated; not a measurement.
{"formula": "Ca3AuIn3Sn2", "space_group": "P-62m", "property": "Bader charges", "method": {"name": "r²SCAN, with Bader's analysis of the density", "program": "our DFT code", "known_error": "In our tests on over 100 crystals, our DFT code's and VASP's mean charges of an element differed by 0.01 e in the median, and by about 0.3 e at most, in perchlorates, where our DFT code's match a calculation with all the electrons."}, "notes": ["A Bader charge is not an oxidation state: in a salt it's usually smaller, and in an alloy it also counts how the atoms share the space.", "Our own script averages the atoms' charges, and gives any maximum of the density on a bond between two like atoms of a non-metal or metalloid to those atoms.", "Electrons between the atoms, as in an electride, count as an atom's unless the density has a maximum there.", "The values leave out spin–orbit coupling."], "structure": {"cell": {"a": 7.665, "c": 4.587}, "sites": [["Ca", "3f", 0.4062, 0, 0], ["Au", "1a", 0, 0, 0], ["In", "3g", 0.761, 0, 0.5], ["Sn", "2d", "1/3", "2/3", 0.5]], "relaxed_in": "r²SCAN", "starting_structure": "a guess, made by putting other elements into a known structure and scaling its cell"}, "values": {"mean_charges_e": {"Ca": 1.38, "Au": -1.38, "In": -0.03, "Sn": -1.34}, "mean_basin_volumes_Å3": {"Ca": 15.1, "Au": 30.2, "In": 26.8, "Sn": 38.9}}, "ground_state": {"method": "r²SCAN", "program": "our DFT code", "energy_above_hull_meV_per_atom": 0, "magnetic_order": "none"}, "run_times": {"this_property": ["Our DFT code, r²SCAN single point with Bader charges (9 atoms, 539 k-points): 34 s on 4 vCPUs (AMD EPYC)."]}}